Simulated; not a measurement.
{"property": "energy of slip along a plane", "host": "SiC", "host_structure": "6H", "slip": "slip by 1/3[1 -1 0 0] on (0 0 0 1), in the glide set", "condition": "+2% of biaxial strain", "series": ["The slip by 1/3[1 -1 0 0] on (0 0 0 1), in the glide set in 6H-SiC, by biaxial strain"], "definition": "It's the generalised stacking-fault energy: the excess over the perfect crystal, for each unit of area, as the crystal above a plane slips on that below. Its highest value is the unstable fault energy, and isn't a dislocation's Peierls barrier. On the straight path the atoms and the cell relax only along the normal. No atom relaxes along the vector, and the plane keeps its smallest cell, so a lower route may exist. Where the plane has unlike gaps between its layers of atoms, the curve is for one of them, which the structure shows. The strain lies in the fault's plane, and the crystal is free along the normal.", "method": "r²SCAN, with plane waves and PAW, in a leaning periodic cell of 24 atoms with no vacuum, and one slip plane in its 30 Å. The learned potential PET-MAD mapped 77 shifts, up to 0.6 Å to either side of the straight path, in the unstrained neutral crystal. It found no route over 4% lower, and r²SCAN's top fell by under 2% when it was shaken and freed sideways. The plane waves faded out smoothly about a cutoff of 390 eV, with Gaussian smearing of 0.05 eV, and energies are taken to zero width. It was relaxed on 9×9×1 k-points, and its energy is on 15×15×1. The DFT code's search for lower electronic states ran on each final structure, and included magnetic ones. HSE06, PBEsol and LDA repeated the highest points and the end as single points on r²SCAN's structures, at 390, 390 and 390 eV. The structures were scaled by 1.000 for PBEsol and 0.994 for LDA, which brings the pure host to that functional's own volume. HSE06 took the coarser mesh, and its energies add r²SCAN's change from that to the finer one. There is no spin–orbit coupling, and no vibration or temperature. Neighbours are listed out to 2.30 Å, or to 1.22 times the nearest one's distance if that is more.", "known_errors": "The energy of slip hasn't been checked against measurements. Cells half as long again moved six curves' tops by 0.3% on average. A search on a wider grid, with about four times the points, found no lower unbroken path for any of 20 curves drawn at random. The effect of strain or of carriers hasn't been checked against measurements.", "geometry_r2SCAN": {"vector_in_the_printed_cells_ang": [0.0, 1.813, 0.0], "its_length_ang": 1.813, "gap_between_the_atomic_planes_ang": 0.613}, "straight_path": {"highest_energy_mJ_per_m2": {"r2SCAN": 2768, "HSE06": 2834, "PBEsol": 2668, "LDA": 2752}, "agreement": "The methods agree on the sign. They span 166, or 6% of their mean size.", "its_share_of_the_vector": 0.5, "steepest_slope_r2SCAN_GPa": 48.65, "curve_r2SCAN": {"share_of_the_vector": [0.1, 0.2, 0.3, 0.4, 0.5, 0.6, 0.7, 0.8, 0.9, 1.0], "energy_mJ_per_m2": [396, 1224, 2038, 2585, 2768, 2566, 2012, 1205, 391, 2.1], "restoring_stress_GPa": [38.58, 48.52, 38.98, 20.6, -0.57, -21.37, -38.98, -47.86, -37.86, 0.0], "expansion_along_the_normal_ang": [0.01, 0.04, 0.08, 0.1, 0.1, 0.1, 0.07, 0.04, 0.01, 0.0], "gap_on_the_mesh_eV": [2.0, 1.14, 0.49, 0.15, 0.09, 0.24, 0.62, 1.22, 1.94, 2.29], "shortest_distance_across_the_plane_ang": ["C–Si 1.84", "C–Si 1.80", "C–Si 1.77", "C–Si 1.76", "C–Si 1.76", "C–Si 1.76", "C–Si 1.77", "C–Si 1.80", "C–Si 1.85", "C–Si 1.92"]}, "at_the_highest_point_r2SCAN": {"on_the_coarser_mesh_mJ_per_m2": 2768, "nearest_inequivalent_atoms": [{"element": "C", "height_ang": -2.87, "neighbours_ang": "1 Si at 1.887, 3 Si at 1.916", "bader_charge_e": -2.84}, {"element": "Si", "height_ang": -2.25, "neighbours_ang": "1 C at 1.860, 3 C at 1.916", "bader_charge_e": 2.87}, {"element": "C", "height_ang": -0.39, "neighbours_ang": "2 Si at 1.757, 1 Si at 1.860", "bader_charge_e": -2.8}, {"element": "Si", "height_ang": 0.39, "neighbours_ang": "2 C at 1.757, 1 C at 1.869", "bader_charge_e": 2.79}, {"element": "C", "height_ang": 2.26, "neighbours_ang": "1 Si at 1.869, 3 Si at 1.912", "bader_charge_e": -2.87}, {"element": "Si", "height_ang": 2.87, "neighbours_ang": "1 C at 1.886, 3 C at 1.912", "bader_charge_e": 2.86}], "cell_ang": [[3.14, 0.0, 0.0], [1.57, 2.719, 0.0], [0.0, 0.906, 30.215]], "atoms_ang": ["Si 3.140 1.813 0.327", "C 3.140 1.813 2.214", "Si 1.570 0.906 2.833", "C 1.570 0.906 4.719", "Si 1.570 2.719 5.344", "C 1.570 2.719 7.237", "Si 1.570 0.906 7.855", "C 1.570 0.906 9.741", "Si 3.140 1.813 10.361", "C 3.140 1.813 12.248", "Si 1.570 2.719 12.866", "C 1.570 2.719 14.726", "Si 3.140 2.719 15.515", "C 3.140 2.719 17.384", "Si 1.570 1.813 17.992", "C 1.570 1.813 19.879", "Si 3.140 0.906 20.505", "C 3.140 0.906 22.398", "Si 1.570 1.813 23.015", "C 1.570 1.813 24.902", "Si 3.140 2.719 25.521", "C 3.140 2.719 27.407", "Si 3.140 0.906 28.032", "C 3.140 0.906 29.925"]}}, "energy_at_the_straight_path's_end_mJ_per_m2": {"r2SCAN": 2.1, "HSE06": 1.8, "PBEsol": 2.7, "LDA": 2.7}, "perfect_crystal_r2SCAN": {"space_group": "P6_3mc (186)", "unstrained_cell_to_which_the_indices_refer": {"a_ang": 3.079, "b_ang": 3.079, "c_ang": 15.107, "alpha": 90.0, "beta": 90.0, "gamma": 120.0}, "bulk_modulus_at_fixed_shape_and_sites_GPa": 227, "unstrained_gap_eV": 2.4, "stress_xx_yy_zz_GPa_tension_positive": [11.4, 11.4, 0.0], "atoms": [{"element": "Si", "neighbours_ang": "1 C at 1.891, 3 C at 1.914", "bader_charge_e": 2.86}, {"element": "C", "neighbours_ang": "1 Si at 1.891, 3 Si at 1.914", "bader_charge_e": -2.85}, {"element": "C", "neighbours_ang": "1 Si at 1.891, 3 Si at 1.916", "bader_charge_e": -2.85}, {"element": "Si", "neighbours_ang": "1 C at 1.897, 3 C at 1.916", "bader_charge_e": 2.84}]}, "run_times": ["r²SCAN relaxation of the perfect crystal, in the DFT code (12 atoms): 18 s on 8 vCPUs (AMD EPYC).", "a search of paths of slip on the learned potential PET-MAD (24 atoms): 42 s on 16 vCPUs (AMD EPYC).", "r²SCAN single points of the perfect crystal, in the DFT code (24 atoms): 37 s on 8 vCPUs (Intel Xeon).", "r²SCAN relaxations and single points along a slip, in the DFT code, 2 runs (24 atoms): 62 to 290 s each on 16 vCPUs (AMD EPYC).", "HSE06 single points on r²SCAN's structures, in the DFT code (24 atoms): 226 s on 16 vCPUs (Intel Xeon).", "PBEsol search for the perfect crystal's volume, in the DFT code (12 atoms): 4 s on 8 vCPUs (AMD EPYC).", "PBEsol single points on r²SCAN's structures, in the DFT code (24 atoms): 56 s on 16 vCPUs (AMD EPYC).", "LDA search for the perfect crystal's volume, in the DFT code (12 atoms): 7 s on 8 vCPUs (AMD EPYC).", "LDA single points on r²SCAN's structures, in the DFT code (24 atoms): 52 s on 16 vCPUs (Intel Xeon)."]}